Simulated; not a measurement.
{"material": "P3₂21 CaIr₂P₂(10-10) on Fm-3m PbSe(100)", "family": "junctions of semiconductors and insulators", "design": {"substrate": "PbSe", "film": "CaIr2P2", "fit": 1}, "method": "One abrupt interface between two stoichiometric slabs in vacuum, at 0 K, with the film strained to the substrate. Indices are on the axes of each space group's standard setting. Each crystal was relaxed beforehand in r²SCAN+rVV10 in VASP. The learned potential PET-MAD ranked its faces and endings, and with D3 chose the arrangement, and but for magnetic metals and some other magnets set the film's thinning and inner displacements and each slab's far face, which DFT holds as they are. r²SCAN+rVV10 in our DFT code (PAW, 480 eV, dipole correction) relaxed up to 6 Å on each side of the interface, and the same atoms of each slab alone, for up to three pairs of endings. The values are those of the pair with the highest work of separation less the cost of its two cuts, which is the potential's less what the bare slabs gain in DFT. Band edges are those of the unstrained bulk crystals in HSE06, plus any spin–orbit shift, lined up by the atoms' potentials in each slab's middle, and followed to the interface along any field there. The spin–orbit shifts of PbSe and CaIr₂P₂ are HSE06's own, on that build. They're how far the whole zone's edges move, against the mean potential, when the coupling is turned on.", "check_against_measurements": {"summary": "The valence offsets were compared with published measurements on 103 pairs, whatever face was measured, and the conduction offsets on 40, many of them derived from measured gaps. They were 0.91 and 0.93 eV off (root mean square). Half of the valence offsets were within 0.38 eV, but 19 missed by over 1 eV, and the worst by 3.9 eV. Sorted afterwards, those with a face that is said to be made neutral by a partly filled plane, or with a warning of a field, did no better than predicting no change, and those with a gap of over 6 eV were about 1.2 eV off. The work and the dipole are unchecked. About a fifth of the library was added after this comparison: most of its magnets, ordered alloys and semimetals, every crystal of over 24 atoms, and those with Pr, Nd or a noble gas.", "properties": {"valence offset": {"bar": "missed, with a mean error in a change of 0.92 eV, against a bar of 0.35 and 1.76 for predicting no change", "least_change_taken_as_resolved": "0.95 eV"}, "conduction offset": {"bar": "missed, with a mean error in a change of 0.70 eV, against a bar of 0.35 and 1.42 for predicting no change", "least_change_taken_as_resolved": "0.95 eV"}}}, "known_limit": "Our DFT code often warns that a k-mesh, which is shifted off Γ, lacks the crystal's symmetry. For 107 bulk crystals with that warning, the HSE06 gaps were within 0.1 eV of VASP's. Its effect on the slabs is untested.", "warnings": ["Nothing tests how far the two crystals would react in time, or whether this interface could be grown. Other faces, endings or oxygen contents can give very different values."], "caution": "Some of these results are doubtful; see the notes after them.", "substrate": {"formula": "PbSe", "space_group": "Fm-3m", "lattice_lengths_A": [6.145, 6.145, 6.145], "face": "(100)", "cells_in_the_ending": 1, "outer_planes_before_relaxing": "PbSe, PbSe at 3.1 Å", "on_the_relaxed_bare_face": "each element's outermost atom lies at a depth of 0.0 Å for Se and 0.1 Å for Pb", "hse06_gap_eV": 0.15, "r2scan_rvv10_gap_without_spin_orbit_coupling_eV": 0.57, "spin_orbit_coupling_included": true, "bare_ionisation_energy_eV": 4.53, "bare_electron_affinity_eV": 4.37}, "film": {"formula": "CaIr2P2", "space_group": "P3_221", "lattice_lengths_A": [6.59, 6.59, 7.04], "face": "(10-10)", "cells_in_the_ending": 1, "outer_planes_before_relaxing": "Ir, Ca at 0.7 Å, P at 1.0 Å, P at 1.7 Å (the cut goes through a plane of Ir₂, and leaves it partly filled, with Ir)", "on_the_relaxed_bare_face": "each element's outermost atom lies at a depth of 0.0 Å for Ir, 0.6 Å for Ca and 0.7 Å for P", "note": "The lattice lengths are the unstrained crystal's, and the bare levels the strained film's.", "hse06_gap_eV": 0.6, "r2scan_rvv10_gap_without_spin_orbit_coupling_eV": 0.55, "spin_orbit_coupling_included": true, "bare_ionisation_energy_eV": 3.54, "bare_electron_affinity_eV": 2.94}, "fit": "2 cells of CaIr₂P₂(10-10) on 5 of PbSe(100), with [1-213] along [01-3], in 94.4 Å² and 200 atoms; the film is strained by +4.3% and −2.4% in the plane and −1.3% along its normal", "values": {"valence_offset_eV": null, "conduction_offset_eV": null, "work_of_separation_J_per_m2": 1.04, "shortest_distance_across_A": 2.45, "interface_dipole_eV": null, "alignment": null}, "standard_errors": {"valence_offset_eV": null, "conduction_offset_eV": null, "interface_dipole_eV": null}, "definitions": {"valence_offset_eV": "The film's valence edge less the substrate's.", "conduction_offset_eV": "The film's conduction edge less the substrate's.", "work_of_separation_J_per_m2": "The energy to part the interface into two relaxed slabs, with the film still strained.", "shortest_distance_across_A": "The shortest distance between an atom of the substrate and one of the film.", "interface_dipole_eV": "How far joining raises the film's levels against the substrate's, from where a common vacuum level puts them.", "standard_errors": "Rough allowances for tied endings, a field in a slab, charge in r²SCAN's bands or a semimetal's gap on the k-mesh. They aren't statistical, and leave out the method's own error."}, "search": ["the learned potential PET-MAD, with D3's dispersion, relaxed 32 placings, and has a work of separation of 1.14 J/m² for this one", "PbSe ends, before relaxing and in one cell of its face, in PbSe, PbSe at 3.1 Å", "CaIr₂P₂ ends, before relaxing and in one cell of its face, in Ir, Ca at 0.7 Å, P at 1.0 Å, P at 1.7 Å (the cut goes through a plane of Ir₂, and leaves it partly filled, with Ir)", "CaIr₂P₂ is chiral, and the search may have laid it in either hand"], "other_endings": [], "bonding": "shortest distance across 2.45 Å (Ir–Se, the film's atom first); contacts within 1.17 times their covalent radii and 0.7 Å of both atoms' shortest: Ir–Se 3.2 per nm² at 2.45–2.72 Å, P–Pb 1.1 per nm² at 2.75 Å, Ir–Pb 3.2 per nm² at 2.82–3.05 Å, Ca–Se 3.2 per nm² at 3.04–3.23 Å, Ca–Pb 4.2 per nm² at 3.35–3.72 Å", "structure": {"cell_A": [[4.345, 8.69, 0.0], [-8.69, 4.345, 0.0], [0.0, 0.0, 60.48]], "symbols": "Pb Se Pb Se Pb Se Pb Se Pb Se Pb Se Pb Se Pb Se Pb Se Pb Se Pb Se Pb Se Pb Se Pb Se Pb Se Pb Se Pb Se Pb Se Pb Se Pb Se Pb Se Pb Se Pb Se Pb Se Pb Se Pb Se Pb Se Pb Se Pb Se Pb Se Pb Se Pb Se Pb Se Pb Se Pb Se Pb Se Pb Se Pb Se Pb Se Pb Se Ir Ca P P Ir P Ca Ir Ir P Ir P P Ca Ir Ir Ca P P Ir P Ca Ir Ir P Ir P P Ca Ir Ir Ca P P Ir P Ca Ir Ir P Ir P P Ca Ir Ir Ca P P Ir P Ca Ir Ir P Ir P P Ca Ir Ir Ca P P Ir P Ca Ir Ir P Ir P P Ca Ir Ir Ca P P Ir P Ca Ir Ir P Ir P P Ca Ir Ir Ca P P Ir P Ca Ir Ir P Ir P P Ca Ir Ir Ca P P Ir P Ca Ir Ir P Ir P P Ca Ir", "substrate_atoms": 80, "positions_from_the_learned_potential_A": [[-2.18, 6.52, 7.39], [-4.35, 4.34, 7.37], [-4.35, 4.34, 10.26], [-2.18, 6.51, 10.27], [-2.17, 6.52, 13.47], [-4.35, 4.35, 13.47], [-4.35, 4.35, 16.54], [-2.17, 6.52, 16.54], [-2.17, 6.52, 19.62], [-4.35, 4.35, 19.62], [-4.35, 4.35, 22.69], [-2.17, 6.52, 22.69], [-2.21, 6.53, 25.72], [-4.37, 4.32, 25.75], [-4.98, 4.02, 29.69], [-2.57, 6.09, 28.59], [-2.18, 10.86, 7.39], [-4.35, 8.68, 7.37], [-4.35, 8.69, 10.26], [-2.18, 10.86, 10.27], [-2.17, 10.86, 13.47], [-4.35, 8.69, 13.47], [-4.35, 8.69, 16.54], [-2.17, 10.86, 16.54], [-2.17, 10.86, 19.62], [-4.35, 8.69, 19.62], [-4.35, 8.69, 22.69], [-2.17, 10.86, 22.69], [-2.12, 10.82, 25.8], [-4.37, 8.67, 25.84], [-4.39, 8.33, 28.9], [-2.4, 10.53, 29.02], [-6.52, 6.52, 7.39], [-4.35, 13.03, 7.37], [4.34, 8.69, 10.26], [-6.52, 6.51, 10.27], [-6.52, 6.52, 13.47], [0.0, 0.0, 13.47], [0.0, 0.0, 16.54], [-6.52, 6.52, 16.54], [-6.52, 6.52, 19.62], [0.0, 0.0, 19.62], [0.0, 0.0, 22.69], [-6.52, 6.52, 22.69], [-6.48, 6.46, 25.76], [-0.04, 0.03, 25.55], [-4.28, 12.8, 28.38], [-6.79, 6.54, 28.89], [2.17, 6.52, 7.39], [-0.0, 4.34, 7.37], [-0.0, 4.34, 10.26], [2.17, 6.51, 10.27], [2.17, 6.52, 13.47], [0.0, 4.35, 13.47], [0.0, 4.35, 16.54], [2.17, 6.52, 16.54], [2.17, 6.52, 19.62], [0.0, 4.35, 19.62], [0.0, 4.35, 22.69], [2.17, 6.52, 22.69], [2.18, 6.51, 25.78], [0.01, 4.35, 25.83], [0.18, 4.47, 28.71], [2.26, 6.55, 28.84], [-2.18, 2.17, 7.39], [-0.0, 8.68, 7.37], [-0.0, 8.69, 10.26], [-2.18, 2.17, 10.27], [-2.17, 2.17, 13.47], [0.0, 8.69, 13.47], [0.0, 8.69, 16.54], [-2.17, 2.17, 16.54], [-2.17, 2.17, 19.62], [0.0, 8.69, 19.62], [0.0, 8.69, 22.69], [-2.17, 2.17, 22.69], [-2.24, 2.25, 25.85], [-0.0, 8.7, 25.99], [0.26, 8.73, 29.05], [-1.9, 2.24, 29.22], [1.37, 5.05, 53.11], [1.1, 9.39, 52.47], [0.31, 3.32, 52.33], [-3.76, 3.45, 51.59], [-1.57, 2.97, 51.11], [-0.51, 0.84, 51.2], [-0.12, 5.82, 50.51], [1.05, 2.31, 50.3], [-3.56, 5.43, 50.39], [-5.42, 6.41, 49.7], [-3.74, 2.23, 49.51], [-2.25, 3.98, 49.13], [0.86, 3.74, 48.44], [-1.02, 1.33, 48.19], [-6.41, 6.45, 47.64], [-0.92, 4.65, 47.47], [-4.31, 3.92, 47.0], [-7.25, 4.64, 46.66], [1.55, 8.89, 45.93], [3.83, 8.43, 45.55], [-1.69, 4.13, 45.39], [0.9, 2.66, 44.74], [-0.08, 5.67, 44.72], [-2.52, 2.19, 44.74], [2.13, 5.36, 44.08], [1.67, 7.68, 43.93], [-1.16, 0.73, 43.53], [-6.73, 4.85, 42.8], [-2.14, 4.64, 42.47], [1.19, 5.36, 42.01], [0.17, 1.39, 41.84], [1.12, 9.35, 41.37], [0.35, 3.55, 41.03], [-3.88, 3.46, 40.3], [-1.6, 2.99, 39.92], [-0.6, 0.87, 39.76], [-0.19, 5.92, 39.11], [1.0, 2.41, 39.09], [-3.61, 5.45, 39.11], [-5.47, 6.45, 38.45], [-3.76, 2.24, 38.3], [-2.25, 3.99, 37.9], [0.87, 3.76, 37.17], [-1.06, 1.38, 36.83], [-6.41, 6.45, 36.38], [-0.93, 4.63, 36.22], [-4.35, 3.86, 35.64], [-7.29, 4.64, 35.43], [1.58, 8.9, 34.73], [3.83, 8.35, 34.35], [-1.72, 4.02, 34.16], [0.95, 2.6, 33.44], [-0.07, 5.56, 33.58], [-2.65, 2.14, 33.46], [2.06, 5.33, 32.62], [1.64, 7.68, 32.75], [-1.22, 0.69, 32.32], [-6.75, 4.77, 31.6], [-2.09, 4.41, 31.31], [0.09, 1.35, 30.69], [-5.15, 2.88, 53.11], [-5.42, 7.21, 52.47], [-1.86, 9.84, 52.33], [2.76, 5.62, 51.59], [-3.74, 9.49, 51.11], [-2.68, 7.36, 51.2], [-6.64, 3.65, 50.51], [-1.12, 8.83, 50.3], [2.95, 7.6, 50.39], [1.1, 8.58, 49.7], [-5.91, 8.75, 49.51], [-4.42, 10.5, 49.13], [-1.31, 10.26, 48.44], [-3.19, 7.85, 48.19], [0.11, 8.62, 47.64], [-3.09, 11.17, 47.47], [2.21, 6.09, 47.0], [-0.74, 6.81, 46.66], [-4.97, 6.71, 45.93], [-2.69, 6.25, 45.55], [-3.86, 10.65, 45.39], [-1.28, 9.18, 44.74], [-6.6, 3.5, 44.72], [-4.7, 8.71, 44.74], [-4.38, 3.19, 44.08], [-4.85, 5.5, 43.93], [-3.33, 7.25, 43.53], [-0.21, 7.02, 42.8], [-4.32, 11.16, 42.47], [-5.32, 3.19, 42.01], [-2.01, 7.91, 41.84], [-5.4, 7.18, 41.37], [-1.82, 10.07, 41.03], [2.64, 5.63, 40.3], [-3.77, 9.51, 39.92], [-2.78, 7.39, 39.76], [-6.71, 3.75, 39.11], [-1.17, 8.93, 39.09], [2.91, 7.62, 39.11], [1.05, 8.62, 38.45], [-5.94, 8.76, 38.3], [-4.42, 10.5, 37.9], [-1.3, 10.28, 37.17], [-3.23, 7.9, 36.83], [0.11, 8.62, 36.38], [-3.1, 11.15, 36.2], [2.2, 6.02, 35.64], [-0.77, 6.81, 35.44], [-4.94, 6.73, 34.71], [-2.7, 6.18, 34.36], [-3.87, 10.54, 34.12], [-1.27, 9.13, 33.41], [-6.63, 3.43, 33.53], [-4.75, 8.65, 33.39], [-4.5, 3.18, 32.59], [-4.89, 5.55, 32.74], [-3.33, 7.16, 32.27], [-0.16, 6.88, 31.7], [-4.4, 11.14, 31.3], [-1.94, 7.37, 30.6]], "relaxed_positions_A": [[-2.18, 6.52, 7.39], [-4.35, 4.34, 7.37], [-4.35, 4.34, 10.26], [-2.18, 6.51, 10.27], [-2.17, 6.52, 13.47], [-4.35, 4.35, 13.47], [-4.35, 4.35, 16.54], [-2.17, 6.52, 16.54], [-2.17, 6.52, 19.62], [-4.35, 4.35, 19.62], [-4.35, 4.35, 22.69], [-2.17, 6.52, 22.69], [-2.17, 6.56, 25.69], [-4.35, 4.32, 25.74], [-4.98, 4.12, 29.7], [-2.63, 6.0, 28.53], [-2.18, 10.86, 7.39], [-4.35, 8.68, 7.37], [-4.35, 8.69, 10.26], [-2.18, 10.86, 10.27], [-2.17, 10.86, 13.47], [-4.35, 8.69, 13.47], [-4.35, 8.69, 16.54], [-2.17, 10.86, 16.54], [-2.17, 10.86, 19.62], [-4.35, 8.69, 19.62], [-4.35, 8.69, 22.69], [-2.17, 10.86, 22.69], [-2.09, 10.82, 25.81], [-4.35, 8.68, 25.8], [-4.31, 8.32, 28.95], [-2.36, 10.65, 28.93], [-6.52, 6.52, 7.39], [-4.35, 13.03, 7.37], [4.34, 8.69, 10.26], [-6.52, 6.51, 10.27], [-6.52, 6.52, 13.47], [0.0, 0.0, 13.47], [0.0, 0.0, 16.54], [-6.52, 6.52, 16.54], [-6.52, 6.52, 19.62], [0.0, 0.0, 19.62], [0.0, 0.0, 22.69], [-6.52, 6.52, 22.69], [-6.45, 6.49, 25.76], [-0.01, 0.04, 25.58], [-4.32, 12.83, 28.39], [-6.75, 6.56, 28.87], [2.17, 6.52, 7.39], [-0.0, 4.34, 7.37], [-0.0, 4.34, 10.26], [2.17, 6.51, 10.27], [2.17, 6.52, 13.47], [0.0, 4.35, 13.47], [0.0, 4.35, 16.54], [2.17, 6.52, 16.54], [2.17, 6.52, 19.62], [0.0, 4.35, 19.62], [0.0, 4.35, 22.69], [2.17, 6.52, 22.69], [2.21, 6.51, 25.78], [0.02, 4.35, 25.8], [0.14, 4.48, 28.7], [2.25, 6.55, 28.82], [-2.18, 2.17, 7.39], [-0.0, 8.68, 7.37], [-0.0, 8.69, 10.26], [-2.18, 2.17, 10.27], [-2.17, 2.17, 13.47], [0.0, 8.69, 13.47], [0.0, 8.69, 16.54], [-2.17, 2.17, 16.54], [-2.17, 2.17, 19.62], [0.0, 8.69, 19.62], [0.0, 8.69, 22.69], [-2.17, 2.17, 22.69], [-2.22, 2.24, 25.86], [0.01, 8.69, 26.03], [0.24, 8.72, 29.18], [-1.94, 2.22, 29.2], [1.37, 5.0, 53.2], [1.11, 9.33, 52.55], [0.31, 3.27, 52.41], [-3.75, 3.39, 51.67], [-1.56, 2.91, 51.19], [-0.5, 0.79, 51.28], [-0.12, 5.77, 50.59], [1.06, 2.26, 50.39], [-3.56, 5.38, 50.47], [-5.42, 6.36, 49.78], [-3.73, 2.17, 49.59], [-2.24, 3.93, 49.21], [0.87, 3.69, 48.52], [-1.01, 1.28, 48.27], [-6.41, 6.39, 47.72], [-0.92, 4.6, 47.55], [-4.3, 3.87, 47.08], [-7.25, 4.59, 46.74], [1.56, 8.83, 46.01], [3.83, 8.37, 45.63], [-1.69, 4.08, 45.47], [0.9, 2.61, 44.82], [-0.08, 5.62, 44.8], [-2.52, 2.14, 44.83], [2.14, 5.31, 44.17], [1.67, 7.62, 44.01], [-1.16, 0.68, 43.61], [-6.73, 4.79, 42.88], [-2.14, 4.59, 42.55], [1.2, 5.31, 42.09], [0.17, 1.34, 41.92], [1.13, 9.3, 41.45], [0.36, 3.5, 41.11], [-3.88, 3.4, 40.38], [-1.6, 2.94, 40.0], [-0.6, 0.82, 39.84], [-0.18, 5.87, 39.19], [1.01, 2.36, 39.17], [-3.6, 5.4, 39.19], [-5.46, 6.4, 38.53], [-3.76, 2.19, 38.38], [-2.24, 3.93, 37.98], [0.88, 3.71, 37.25], [-1.05, 1.33, 36.92], [-6.41, 6.39, 36.46], [-0.91, 4.6, 36.31], [-4.34, 3.87, 35.75], [-7.31, 4.59, 35.5], [1.54, 8.9, 34.78], [3.79, 8.41, 34.33], [-1.73, 4.09, 34.22], [0.93, 2.61, 33.55], [-0.06, 5.59, 33.6], [-2.61, 2.15, 33.55], [2.09, 5.39, 32.83], [1.63, 7.71, 32.76], [-1.25, 0.74, 32.3], [-6.77, 4.84, 31.66], [-2.07, 4.36, 31.35], [0.11, 1.4, 30.71], [-5.15, 2.83, 53.2], [-5.41, 7.16, 52.55], [-1.86, 9.79, 52.41], [2.77, 5.57, 51.67], [-3.74, 9.43, 51.19], [-2.67, 7.31, 51.28], [-6.64, 3.6, 50.59], [-1.11, 8.78, 50.39], [2.96, 7.55, 50.47], [1.1, 8.53, 49.78], [-5.91, 8.69, 49.59], [-4.42, 10.45, 49.21], [-1.3, 10.21, 48.52], [-3.19, 7.79, 48.27], [0.11, 8.57, 47.72], [-3.09, 11.12, 47.55], [2.21, 6.04, 47.08], [-0.73, 6.76, 46.74], [-4.96, 6.66, 46.01], [-2.68, 6.2, 45.63], [-3.86, 10.6, 45.47], [-1.27, 9.13, 44.82], [-6.6, 3.44, 44.8], [-4.69, 8.66, 44.83], [-4.38, 3.14, 44.17], [-4.84, 5.45, 44.01], [-3.33, 7.19, 43.61], [-0.21, 6.97, 42.88], [-4.31, 11.1, 42.55], [-5.32, 3.14, 42.09], [-2.0, 7.86, 41.92], [-5.39, 7.13, 41.45], [-1.82, 10.02, 41.11], [2.64, 5.58, 40.38], [-3.77, 9.46, 40.0], [-2.77, 7.34, 39.84], [-6.7, 3.7, 39.19], [-1.16, 8.87, 39.17], [2.91, 7.57, 39.19], [1.05, 8.57, 38.53], [-5.93, 8.71, 38.38], [-4.42, 10.45, 37.98], [-1.29, 10.22, 37.25], [-3.22, 7.84, 36.92], [0.11, 8.57, 36.46], [-3.09, 11.11, 36.29], [2.21, 6.05, 35.78], [-0.78, 6.76, 35.52], [-4.96, 6.75, 34.76], [-2.71, 6.24, 34.35], [-3.88, 10.62, 34.19], [-1.23, 9.11, 33.48], [-6.63, 3.49, 33.53], [-4.71, 8.67, 33.45], [-4.47, 3.21, 32.73], [-4.87, 5.58, 32.75], [-3.33, 7.21, 32.27], [-0.13, 6.8, 31.65], [-4.4, 11.18, 31.31], [-1.97, 7.21, 30.56]], "largest_force_eV_per_A": 0.05}, "notes_on_the_results": {"warnings": ["Spin–orbit coupling may close or invert PbSe's gap, so its edges may be out by a few tenths of an eV.", "Alone, the slab of CaIr₂P₂ has states deep in its gap, as a face that isn't fully reconstructed does. Its bare levels, the dipole and the work may therefore be far from a real surface's, and so may the line-up where the crystals hardly bond.", "The comparison with measurements had no search of the whole zone, and took every spin–orbit shift from r²SCAN, so it doesn't test how the edges of PbSe and CaIr₂P₂ are found here."], "why_null": "Values of valence_offset_eV, conduction_offset_eV, interface_dipole_eV and alignment that aren't known to be sound are left out."}, "run_times": ["structure search with the learned potential PET-MAD and D3 (200 atoms): 251 s on 16 vCPUs (AMD EPYC).", "r²SCAN+rVV10 potentials and edges of a bulk crystal in our DFT code, 2 runs (2 to 15 atoms): 4 to 7 s each on 16 vCPUs (AMD EPYC).", "HSE06 band edges of a bulk crystal in our DFT code (2 atoms): 6 s on 16 vCPUs (AMD EPYC).", "HSE06 band edges of a bulk crystal in our DFT code (15 atoms): 17 s on 60 vCPUs (AMD EPYC).", "r²SCAN+rVV10 relaxation of a slab in our DFT code, 3 runs (80 to 200 atoms): 41 to 1,535 s each on 16 vCPUs (AMD EPYC, Intel Xeon).", "r²SCAN+rVV10 single point of a slab in our DFT code, 3 runs (80 to 200 atoms): 24 to 340 s each on 16 vCPUs (AMD EPYC, Intel Xeon).", "HSE06 band edges of PbSe, at listed points and over the zone, in our DFT code (2 atoms): 9 s on 16 vCPUs (Intel Xeon).", "HSE06 band edges of PbSe over the zone, without and with spin–orbit coupling, each started from r²SCAN, in our DFT code (2 atoms): 41 s on 16 vCPUs (Intel Xeon).", "HSE06 band edges of CaIr₂P₂, at listed points and over the zone, in our DFT code (15 atoms): 28 s on 16 vCPUs (AMD EPYC).", "HSE06 band edges of CaIr₂P₂ over the zone, without and with spin–orbit coupling, each started from r²SCAN, in our DFT code (15 atoms): 440 s on 16 vCPUs (Intel Xeon)."]}